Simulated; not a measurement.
{"material": "I4₁/amd ZrSiO₄(100) on P6₃/mmc InGaO₃(0001)", "family": "junctions of semiconductors and insulators", "design": {"substrate": "InGaO3", "film": "ZrSiO4", "fit": 1}, "method": "One abrupt interface between two stoichiometric slabs in vacuum, at 0 K, with the film strained to the substrate. Indices are on the axes of each space group's standard setting. Each crystal was relaxed beforehand in r²SCAN+rVV10 in VASP. The learned potential PET-MAD ranked its faces and endings, and with D3 chose the arrangement, and but for magnetic metals and some other magnets set the film's thinning and inner displacements and each slab's far face, which DFT holds as they are. r²SCAN+rVV10 in our DFT code (PAW, 480 eV, dipole correction) relaxed up to 6 Å on each side of the interface, and the same atoms of each slab alone, for up to three pairs of endings. The values are those of the pair with the highest work of separation less the cost of its two cuts, which is the potential's less what the bare slabs gain in DFT. Band edges are those of the unstrained bulk crystals in HSE06, plus any spin–orbit shift from r²SCAN in VASP, lined up by the atoms' potentials in each slab's middle, and followed to the interface along any field there.", "check_against_measurements": {"summary": "The valence offsets were compared with published measurements on 103 pairs, whatever face was measured, and the conduction offsets on 40, many of them derived from measured gaps. They were 0.91 and 0.93 eV off (root mean square). Half of the valence offsets were within 0.38 eV, but 19 missed by over 1 eV, and the worst by 3.9 eV. Sorted afterwards, those with a face that is said to be made neutral by a partly filled plane, or with a warning of a field, did no better than predicting no change, and those with a gap of over 6 eV were about 1.2 eV off. The work and the dipole are unchecked. About a fifth of the library was added after this comparison: most of its magnets, ordered alloys and semimetals, every crystal of over 24 atoms, and those with Pr, Nd or a noble gas.", "properties": {"valence offset": {"bar": "missed, with a mean error in a change of 0.92 eV, against a bar of 0.35 and 1.76 for predicting no change", "least_change_taken_as_resolved": "0.95 eV"}, "conduction offset": {"bar": "missed, with a mean error in a change of 0.70 eV, against a bar of 0.35 and 1.42 for predicting no change", "least_change_taken_as_resolved": "0.95 eV"}}}, "warnings": ["Nothing tests how far the two crystals would react in time, or whether this interface could be grown. Other faces, endings or oxygen contents can give very different values."], "caution": "Some of these results are doubtful; see the notes after them.", "substrate": {"formula": "InGaO3", "space_group": "P6_3/mmc", "lattice_lengths_A": [3.322, 3.322, 12.027], "face": "(0001)", "cells_in_the_ending": 2, "outer_planes_before_relaxing": "GaO, O₂ at 2.0 Å", "on_the_relaxed_bare_face": "each element's outermost atom lies at a depth of 0.0 Å for O, 0.7 Å for Ga and 3.5 Å for In", "hse06_gap_eV": 3.3, "r2scan_rvv10_gap_without_spin_orbit_coupling_eV": 2.19, "spin_orbit_coupling_included": true, "bare_ionisation_energy_eV": 8.01, "bare_electron_affinity_eV": 4.71}, "film": {"formula": "ZrSiO4", "space_group": "I4_1/amd", "lattice_lengths_A": [6.605, 6.605, 5.99], "face": "(100)", "cells_in_the_ending": 1, "outer_planes_before_relaxing": "O₂, Zr₂Si₂O₄ at 1.2 Å, O₂ at 2.4 Å", "on_the_relaxed_bare_face": "each element's outermost atom lies at a depth of 0.0 Å for O, 1.1 Å for Si and 1.3 Å for Zr", "note": "The lattice lengths are the unstrained crystal's, and the bare levels the strained film's.", "hse06_gap_eV": 6.49, "r2scan_rvv10_gap_without_spin_orbit_coupling_eV": 5.27, "spin_orbit_coupling_included": true, "bare_ionisation_energy_eV": 9.13, "bare_electron_affinity_eV": 2.64}, "fit": "1 cell of ZrSiO₄(100) on 4 of InGaO₃(0001), with [001] along [01-10], in 38.2 Å² and 132 atoms; the film is strained by +0.6% and −4.0% in the plane and +1.6% along its normal", "values": {"valence_offset_eV": 0.28, "conduction_offset_eV": 3.47, "work_of_separation_J_per_m2": 1.08, "shortest_distance_across_A": 2.1, "interface_dipole_eV": 1.4, "alignment": "staggered (type II), with the lower conduction edge in InGaO₃ and the higher valence edge in ZrSiO₄"}, "standard_errors": {}, "definitions": {"valence_offset_eV": "The film's valence edge less the substrate's.", "conduction_offset_eV": "The film's conduction edge less the substrate's.", "work_of_separation_J_per_m2": "The energy to part the interface into two relaxed slabs, with the film still strained.", "shortest_distance_across_A": "The shortest distance between an atom of the substrate and one of the film.", "interface_dipole_eV": "How far joining raises the film's levels against the substrate's, from where a common vacuum level puts them."}, "search": ["the learned potential PET-MAD, with D3's dispersion, relaxed 32 placings, and has a work of separation of 1.07 J/m² for this one", "InGaO₃(0001) is made neutral by a partly filled outer plane, and ends, before relaxing and in 2 cells of its face, in GaO, O₂ at 2.0 Å", "ZrSiO₄ ends, before relaxing and in one cell of its face, in O₂, Zr₂Si₂O₄ at 1.2 Å, O₂ at 2.4 Å"], "other_endings": [], "bonding": "shortest distance across 2.10 Å (O–Ga, the film's atom first); contacts within 1.17 times their covalent radii and 0.7 Å of both atoms' shortest: O–Ga 5.2 per nm² at 2.10–2.16 Å, Zr–O 5.2 per nm² at 2.13–2.22 Å", "structure": {"cell_A": [[-4.982, -2.877, 0.0], [3.322, -5.753, 0.0], [0.0, 0.0, 53.76]], "symbols": "Ga O O O In In O O Ga O Ga O O O In In O O Ga O Ga O O O In In O O O Ga Ga O O O In In O O Ga O Ga O O O In In O O Ga O Ga O O O In In O O O Ga O O Zr Zr Si Si O O O O O O O O Zr Zr Si Si O O O O O O O O Zr Zr Si Si O O O O O O O O Zr Zr Si Si O O O O O O O O Zr Zr Si Si O O O O O O O O Zr Zr Si Si O O O O O O", "substrate_atoms": 60, "positions_from_the_learned_potential_A": [[-1.29, -4.58, 8.14], [-2.06, -3.11, 7.44], [-0.04, -1.94, 10.0], [-1.62, -4.77, 9.92], [1.62, -2.9, 10.96], [-1.63, -2.86, 11.11], [1.65, -6.72, 12.12], [-3.31, -3.83, 12.05], [-1.66, -0.96, 14.04], [1.66, -2.88, 14.04], [-3.32, -3.84, 14.04], [-1.66, -2.88, 14.04], [-1.66, -0.96, 15.99], [-3.32, -3.84, 15.99], [1.66, -2.88, 17.05], [-1.66, -2.88, 17.05], [-0.0, -1.92, 18.1], [-1.66, -4.79, 18.1], [-0.0, -1.92, 20.05], [1.66, -2.88, 20.05], [-1.66, -4.79, 20.05], [-1.66, -2.88, 20.05], [-0.02, -1.9, 22.01], [-1.71, -4.81, 22.03], [1.64, -2.92, 23.01], [-1.64, -2.85, 23.23], [1.67, -6.37, 24.2], [-3.22, -3.96, 24.26], [1.53, -3.49, 26.29], [-3.44, -4.36, 26.07], [-2.95, -1.71, 8.14], [-0.4, -5.99, 7.44], [1.62, -4.82, 10.0], [0.04, -7.65, 9.92], [3.28, -5.78, 10.96], [0.03, -5.73, 11.11], [-0.01, -3.84, 12.12], [-1.65, -6.7, 12.05], [-0.0, -3.84, 14.04], [0.0, 0.0, 14.04], [-1.66, -6.71, 14.04], [-0.0, -5.75, 14.04], [-0.0, -3.84, 15.99], [-1.66, -6.71, 15.99], [0.0, 0.0, 17.05], [-0.0, -5.75, 17.05], [1.66, -4.79, 18.1], [-0.0, -7.67, 18.1], [1.66, -4.79, 20.05], [0.0, 0.0, 20.05], [-0.0, -7.67, 20.05], [-0.0, -5.75, 20.05], [1.64, -4.8, 21.94], [-3.23, -1.92, 22.08], [-4.98, -2.88, 22.84], [-0.06, -5.71, 23.12], [0.0, -3.8, 24.04], [-1.72, -6.91, 24.13], [-0.12, -0.61, 26.39], [2.29, -5.0, 25.46], [0.15, -0.41, 46.32], [0.93, -3.8, 46.32], [-0.47, -4.6, 45.06], [-3.44, -2.48, 45.06], [-0.87, -1.0, 45.23], [-3.03, -6.09, 45.24], [-1.23, -2.59, 45.25], [-2.67, -4.49, 45.25], [0.9, -6.27, 45.24], [-1.47, -6.57, 45.25], [1.15, -3.67, 43.87], [-0.06, -0.54, 43.87], [-0.84, -4.81, 43.0], [-3.07, -2.27, 43.0], [-4.66, -3.19, 41.77], [0.76, -3.89, 41.77], [-1.74, -5.33, 41.76], [-2.16, -1.75, 41.77], [-2.01, -6.92, 41.77], [1.43, -5.92, 41.77], [-3.25, -4.78, 41.76], [-0.65, -2.3, 41.76], [-3.05, -2.26, 40.53], [-0.85, -4.82, 40.53], [-0.02, -0.5, 39.65], [1.1, -3.7, 39.66], [-0.5, -4.62, 38.42], [-3.4, -2.46, 38.42], [-0.91, -1.02, 38.42], [-2.99, -6.06, 38.42], [-1.19, -2.6, 38.42], [-2.71, -4.47, 38.42], [0.9, -6.23, 38.42], [-1.48, -6.61, 38.41], [1.1, -3.7, 37.18], [-0.02, -0.51, 37.18], [-0.85, -4.82, 36.3], [-3.05, -2.26, 36.3], [-4.65, -3.18, 35.06], [0.75, -3.9, 35.06], [-1.74, -5.33, 35.06], [-2.16, -1.74, 35.06], [-2.02, -6.92, 35.07], [1.44, -5.91, 35.06], [-3.25, -4.79, 35.06], [-0.65, -2.29, 35.06], [-3.05, -2.26, 33.82], [-0.85, -4.82, 33.82], [-0.02, -0.5, 32.95], [1.1, -3.7, 32.95], [-0.51, -4.62, 31.69], [-3.4, -2.46, 31.7], [-0.92, -1.03, 31.73], [-3.0, -6.07, 31.7], [-1.2, -2.61, 31.73], [-2.72, -4.48, 31.7], [0.89, -6.23, 31.72], [-1.48, -6.61, 31.71], [1.09, -3.7, 30.45], [-0.03, -0.5, 30.51], [-0.89, -4.84, 29.61], [-3.03, -2.27, 29.58], [-4.67, -3.17, 28.45], [0.73, -3.94, 28.29], [-1.68, -5.37, 28.31], [-2.13, -1.84, 28.29], [-2.0, -6.95, 28.42], [1.4, -5.98, 28.3], [-3.22, -4.8, 28.2], [-0.6, -2.31, 28.46], [-2.96, -2.52, 27.08], [-0.8, -4.81, 27.11]], "relaxed_positions_A": [[-1.29, -4.58, 8.14], [-2.06, -3.11, 7.44], [-0.04, -1.94, 10.0], [-1.62, -4.77, 9.92], [1.62, -2.9, 10.96], [-1.63, -2.86, 11.11], [1.65, -6.72, 12.12], [-3.31, -3.83, 12.05], [-1.66, -0.96, 14.04], [1.66, -2.88, 14.04], [-3.32, -3.84, 14.04], [-1.66, -2.88, 14.04], [-1.66, -0.96, 15.99], [-3.32, -3.84, 15.99], [1.66, -2.88, 17.05], [-1.66, -2.88, 17.05], [0.0, -1.92, 18.1], [-1.66, -4.79, 18.1], [0.0, -1.92, 20.05], [1.66, -2.88, 20.05], [-1.66, -4.79, 20.05], [-1.66, -2.88, 20.05], [-0.02, -1.9, 22.0], [-1.71, -4.81, 22.02], [1.64, -2.92, 23.02], [-1.64, -2.84, 23.23], [1.68, -6.37, 24.2], [-3.23, -3.95, 24.26], [1.53, -3.48, 26.27], [-3.42, -4.32, 26.07], [-2.95, -1.71, 8.14], [-0.4, -5.99, 7.44], [1.62, -4.82, 10.0], [0.04, -7.65, 9.92], [3.28, -5.78, 10.96], [0.03, -5.73, 11.11], [-0.01, -3.84, 12.12], [-1.65, -6.7, 12.05], [0.0, -3.84, 14.04], [0.0, 0.0, 14.04], [-1.66, -6.71, 14.04], [0.0, -5.75, 14.04], [0.0, -3.84, 15.99], [-1.66, -6.71, 15.99], [0.0, 0.0, 17.05], [0.0, -5.75, 17.05], [1.66, -4.79, 18.1], [0.0, -7.67, 18.1], [1.66, -4.79, 20.05], [0.0, 0.0, 20.05], [0.0, -7.67, 20.05], [0.0, -5.75, 20.05], [1.64, -4.8, 21.94], [-3.23, -1.91, 22.07], [-4.97, -2.88, 22.85], [-0.05, -5.71, 23.12], [0.0, -3.81, 24.03], [-1.72, -6.9, 24.12], [-0.12, -0.6, 26.38], [2.3, -4.99, 25.47], [0.14, -0.41, 46.3], [0.93, -3.79, 46.3], [-0.47, -4.6, 45.04], [-3.44, -2.48, 45.04], [-0.87, -1.0, 45.21], [-3.04, -6.08, 45.22], [-1.23, -2.59, 45.23], [-2.68, -4.49, 45.23], [0.89, -6.26, 45.22], [-1.48, -6.57, 45.23], [1.14, -3.67, 43.85], [-0.07, -0.53, 43.85], [-0.84, -4.81, 42.98], [-3.07, -2.26, 42.98], [-4.67, -3.19, 41.75], [0.76, -3.89, 41.75], [-1.74, -5.33, 41.74], [-2.17, -1.74, 41.75], [-2.02, -6.91, 41.75], [1.43, -5.91, 41.75], [-3.25, -4.78, 41.74], [-0.66, -2.29, 41.74], [-3.06, -2.26, 40.51], [-0.86, -4.82, 40.51], [-0.03, -0.5, 39.64], [1.1, -3.7, 39.64], [-0.5, -4.62, 38.4], [-3.41, -2.46, 38.4], [-0.91, -1.02, 38.4], [-3.0, -6.06, 38.4], [-1.19, -2.6, 38.4], [-2.72, -4.47, 38.4], [0.9, -6.22, 38.4], [-1.49, -6.6, 38.39], [1.09, -3.69, 37.16], [-0.03, -0.5, 37.16], [-0.86, -4.81, 36.28], [-3.05, -2.26, 36.28], [-4.66, -3.18, 35.04], [0.74, -3.89, 35.04], [-1.74, -5.33, 35.04], [-2.17, -1.74, 35.04], [-2.03, -6.92, 35.05], [1.43, -5.91, 35.04], [-3.25, -4.79, 35.04], [-0.66, -2.29, 35.04], [-3.06, -2.26, 33.8], [-0.86, -4.82, 33.8], [-0.03, -0.5, 32.93], [1.1, -3.7, 32.93], [-0.52, -4.62, 31.68], [-3.41, -2.45, 31.69], [-0.93, -1.02, 31.72], [-3.01, -6.06, 31.68], [-1.21, -2.6, 31.71], [-2.73, -4.48, 31.68], [0.88, -6.23, 31.7], [-1.49, -6.6, 31.69], [1.09, -3.7, 30.43], [-0.03, -0.5, 30.49], [-0.9, -4.83, 29.59], [-3.04, -2.27, 29.56], [-4.68, -3.15, 28.45], [0.72, -3.93, 28.28], [-1.69, -5.36, 28.29], [-2.14, -1.84, 28.27], [-2.0, -6.94, 28.4], [1.39, -5.97, 28.27], [-3.23, -4.79, 28.17], [-0.61, -2.3, 28.45], [-2.95, -2.52, 27.05], [-0.81, -4.79, 27.08]], "largest_force_eV_per_A": 0.022}, "notes_on_the_results": {"warnings": ["InGaO₃'s bare levels, and so the dipole, are those of its partly filled plane, and may be far from a real surface's. So may the line-up, where the crystals hardly bond.", "The joined cell has rearranged, moving an atom of Ga in InGaO₃ by 1.7 Å, and another search could end elsewhere."]}, "run_times": ["structure search with the learned potential PET-MAD and D3 (132 atoms): 404 s on 16 vCPUs (AMD EPYC).", "r²SCAN+rVV10 potentials and edges of a bulk crystal in our DFT code, 2 runs (10 to 12 atoms): 5 to 6 s each on 16 vCPUs (AMD EPYC).", "HSE06 band edges of a bulk crystal in our DFT code, 2 runs (10 to 12 atoms): 8 to 9 s each on 16 vCPUs (AMD EPYC).", "r²SCAN+rVV10 relaxation of a slab in our DFT code, 3 runs (60 to 132 atoms): 59 to 387 s each on 16 vCPUs (AMD EPYC).", "r²SCAN+rVV10 single point of a slab in our DFT code, 3 runs (60 to 132 atoms): 25 to 138 s each on 16 vCPUs (AMD EPYC)."]}